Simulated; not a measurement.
{"formula": "Fr2AuBr", "space_group": "R-3m", "property": "orbital make-up of the electronic states", "method": {"name": "r²SCAN+rVV10, with Löwdin's projections of the states", "program": "our DFT code", "known_error": "In our tests on 61 crystals, our DFT code and VASP agreed within 0.05 eV on a centre and 1 point on a share nine times in ten, but another choice of orbitals often changes a share by 10 to 60% of itself, and typically moves a centre by 0.1 eV, or by 0.3 for an early metal's d and 0.7 for a metal's p."}, "notes": ["Our DFT code projects the states on free atoms' orbitals, made orthogonal by Löwdin's method, and our own script averages over energy, so counts and shares are approximate.", "A shell's centre is the mean energy of the middle 80% of its filled states, over all its element's atoms, and its marks are the means around their 10% and 90% points. Its count includes its share of the bonds, so a formally empty shell has one too.", "Energies are from the valence-band top, and states are counted down to −12 eV, or −17 for Br 4p. A shell may have gaps between its marks, so its centre is a mean and needn't be a level. Weight in a distant band can pull a mark far out, and the centre too.", "The shares of the highest filled and the lowest empty state are means over any states that are degenerate with them. Those within 0.3 eV can differ, since a flatter band nearby can outweigh that state.", "These states are calculated without spin–orbit coupling, which would split Au 5d and Br 4p.", "The remaining notes are on the crystal's structure and ground state.", "Nearly all the compounds of Fr from which the hull is built are copies of like elements' compounds, so a missing competing phase is likelier than usual.", "In our tests on compounds of Rh, Ir, Pd, Pt or Au with oxygen or a halogen, the gap in r²SCAN+rVV10 was typically 30 to 50% narrower than HSE06's, which may itself be too wide."], "caution": "Some of these results are doubtful; see the notes after them.", "structure": {"cell": {"a": 5.142, "c": 25.501}, "sites": [["Fr", "6c", 0, 0, 0.251], ["Au", "3a", 0, 0, 0], ["Br", "3b", 0, 0, 0.5]], "relaxed_in": "r²SCAN+rVV10", "starting_structure": "a guess, made by putting other elements into another crystal's structure, with its cell estimated from like compounds, by learned potentials and a fit to DFT's volumes"}, "values": {"filled_shells": {"Au 5d": {"electrons_per_atom": 10.0, "centre_eV": -1.2, "lower_mark_eV": -1.3, "upper_mark_eV": -1.1}, "Br 4p": {"electrons_per_atom": 5.8, "centre_eV": -1.45, "lower_mark_eV": -1.7, "upper_mark_eV": -1.2}}, "shares_within_0.3_eV_of_the_valence_band_top_percent": {"Br 4p": 5, "the rest": 95}, "shares_within_0.3_eV_of_the_conduction_band_bottom_percent": {"Br 4p": 1, "the rest": 99}, "shares_of_the_highest_filled_state_percent": {"Br 4p": 6, "the rest": 94}, "shares_of_the_lowest_empty_state_percent": {"the rest": 100}}, "ground_state": {"method": "r²SCAN+rVV10", "program": "our DFT code", "energy_above_hull_meV_per_atom": 86, "magnetic_order": "none"}, "notes_on_the_results": {"notes": ["The rest of the states lies in shells that aren't named, such as most elements' outer s, or in no orbital, as between the atoms. At the valence-band top and conduction-band bottom it is so large that the named shells are a poor description. Most metals' empty p shells aren't projected on, so their neighbours' counts and shares take in part of that weight."]}, "run_times": {"this_property": ["Our DFT code, r²SCAN+rVV10 single point with density of states (4 atoms, 6×6×6 k-mesh, 13×13×13 k-mesh for the density of states): 33 s on 16 vCPUs (Intel Xeon)."]}}